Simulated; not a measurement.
{"film": "amorphous In–Ga oxide (In:Ga = 3:1)", "defect": "an added O₂ molecule", "series": "O₂ molecules in amorphous In–Ga oxide (In:Ga = 3:1), from site to site", "method": "Plane-wave PAW DFT in our DFT code, at the one k-point (¼, ¼, ¼) and at the film's own fixed lattice. r²SCAN found the structures, with the middle of a smooth cutoff at 330 eV in the searches and then at 540 eV. HSE06, DD-PBE0 and HISS are single points at those structures, at 510 eV. DD-PBE0 has 1/ε∞ = 0.255 of exact exchange, by the film's calculated ε∞, and HISS is a double range-separated hybrid. An even number of electrons was relaxed without spin, and then tested for a lower magnetic state in r²SCAN, but not in the hybrids. \"HSE06, relaxed\" is no single point, but has each structure converged again in HSE06. At each charge DFT relaxed starting structures about the site. Where a first round of those gave a form of the wanted sort, with an even number of electrons, a learned potential proposed more. The lowest form of that sort was taken, which needn't be the lowest in the cell. Where hops were searched, it then settled, step by step, into any lower minimum that it reaches with its charge kept, either over less than 0.2 eV or, if that minimum is no hop away, by a way no higher than its lowest hop. The film wasn't annealed about it. The two added O stay bonded: as a molecule at 0, a superoxide at −1 and a peroxide at −2. Unlike other even forms, the molecule was relaxed with spin, as a triplet, and has to keep at least 1.4 of its spin of 2 on its own atoms. Two separate added O may lie lower, and so may the charge −4, as two oxide ions. The first starts lay within about 3.5 Å of the chosen O, and were followed wherever they relaxed to. No dispersion correction was added, which would lower a molecule's energy in the film. Its turning and rattling are treated as harmonic vibrations, which is crude in a wide void. A hop moves the defect by over 1.5 Å, or changes which anions are bonded to each other. It keeps its charge all the way, and in r²SCAN has a barrier back of at least 0.15 eV. Ways on which the charge leaves for a band weren't aimed at, and don't count. A hop may only cross the void that it's in, and leaving that can take several times as much, so the lowest doesn't show how mobile it is. It starts beside its cell's widest void, so the barriers to leaving that are probably higher than those between narrower places. Only the triplet's moves to other voids were aimed at, and at most sites only to those in which the molecule has at least 1.6 of its spin. That shuts out narrow voids, and any where it shares its spin with the film's O. A way counts if it keeps 1.4 at every minimum, though it may have less at a saddle. Splitting, or bonding to the film's O as a singlet, may be easier. A hop's barrier is r²SCAN's highest saddle over the start, with no zero-point energy or correction for images. Where it has several, those within 0.1 eV of that one were tested too, and some lower ones, as where its prefactor is large. Its rate adds the waiting time over any of them that lengthens the wait by a quarter or more in some method. An untested one may still be the slowest. A rate is along that one way, and counts no time in any minimum but the start. A hop's end may fall further. A single hop may be undone, so these aren't the activation energies of diffusion. Climbing-image nudged elastic bands (NEBs) ran towards the likeliest neighbouring minima. A saddle was sought at each hump, and any that converged was relaxed down both sides, until saddles, or NEBs with no hump, joined the two ends, or a few rounds had run. The lowest hops found are given, with each sort of end in turn. Rates are from harmonic transition-state theory with quantum modes and no thermal expansion, times Skodje and Truhlar's tunnelling factor for a parabolic barrier. A prefactor is one saddle's rate divided by exp(−barrier/kT), so it includes the zero-point energy, which the barrier leaves out. Every method's rate has r²SCAN's prefactor, in which any other mode within 15 cm⁻¹ of zero counts as 15. The modes are the whole cell's, at the lower cutoff. Structures and charges are r²SCAN's. A way that was still unjoined after a few rounds of NEBs was dropped, unless those put it under every joined hop, in which case more were run. In, Ga and Zn count as bonded to O, F or N within 2.65, 2.35 and 2.5 Å, and to Cl within 0.35 more. Two anions are bonded within 2.1 Å, or 2.3 with Cl. A metal's count of O leaves out an added O₂. Its bond to O is broken or made if it passes that length by 0.15 Å on both sides.", "film's_making": "The film is modelled by 8 cubic, periodic and stoichiometric cells of 180 atoms, with no surface and no hydrogen of their own. A learned potential cooled each from a melt, at 10 K/ps from 1,900 to 700 K, at no pressure. r²SCAN relaxed the cells to zero pressure, though a cube keeps a shear stress of about 1 GPa, and aged them: it put a vacancy (neutral, and +2) or a proton at each O, or a hydride beside each metal atom, relaxed, undid that and relaxed again, and kept any form that was over 0.04 eV lower with no O–O or metal–metal bond. A wider search can still find lower ones. A sputtered or ALD film isn't made so, and its structure may differ.", "known_errors": "At 14 sites of seven such defects in two compositions, r²SCAN's search was repeated with about twice the starts and paths. Two, of F and Cl in an O's place, found lower starts and hadn't ended. Of the others' 14 lowest barriers, eight stayed within 0.05 eV, and six fell, by 3 to 23%, so a lower hop is often missed. Converged again in cells four times as large, in r²SCAN at the lower cutoff, 13 barriers moved by 0.06 eV (root mean square; 4% of their mean), and one of them by about 20%. Another, which moves 26 atoms, didn't converge there. At the same structures, 94 r²SCAN barriers, none of them O₂'s, differed in VASP by 0.05 eV (root mean square; 4% of their mean), and the oxide ion's by 9%. Against the RPA at the same structures, 131 barriers of F, Cl, N₂ and the oxide ion differed by 8% in r²SCAN, 4% in HSE06, 5% in DD-PBE0 and 14% in HISS (root mean squares, over their mean of 1.3 eV). These defects' prefactors weren't tested, and nor was the harmonic approximation.", "lab_check": "We know of no measured barrier or rate that is surely this defect's, so these values are unchecked.", "cell": {"atoms": "In54 Ga18 O108", "side_Å": 13.25, "film's_density_g/cm³": 6.51}, "site": "cell 8, site 117, an O that was chosen beside its cell's widest void", "charges": [{"charge": "0", "start": {"it_is": "a triplet O₂ molecule", "bonds": ["O–O at 1.219 Å"], "its_anions": [{"atom": "O", "its_metals_(and_how_many_O_each_has)": "In at 2.57 Å (5 O)", "Bader_charge_e": -0.06, "spin": 0.9}, {"atom": "O", "its_metals_(and_how_many_O_each_has)": "In at 2.47 Å (5 O)", "Bader_charge_e": -0.13, "spin": 0.82}]}, "other_charges'_lowest_forms,_with_electrons_at_the_conduction_edge": {"−1": {"away_Å": 0.3, "over_this_start,_with_that_move_but_no_barrier_eV": {"r²SCAN": -0.49, "HSE06": -0.75, "DD-PBE0": -1.08, "HISS": -1.3, "HSE06, relaxed": -0.76}}, "−2": {"away_Å": 1.4, "over_this_start,_with_that_move_but_no_barrier_eV": {"r²SCAN": -0.89, "HSE06": -1.27, "DD-PBE0": -1.92, "HISS": -2.26, "HSE06, relaxed": -1.31}}}, "search": "12 relaxations at neighbouring places, 2 NEBs and 2 saddles, some of which may be the same", "hops": "None with a converged saddle, and its charge and spin kept all the way, was found within about 3.5 eV, which doesn't show that there is none.", "notes": ["r²SCAN's search found a way at about 1.11 eV on which its charge or spin doesn't stay in place, and which isn't counted.", "In r²SCAN, HSE06, DD-PBE0, HISS and relaxed HSE06, another charge's lowest form lies under this one, so it may sooner change its charge in a film that has free electrons. Doing so in place may take more."]}], "note_on_the_runs": "A run of rough relaxations has up to four, with the time of all and the steps of the longest.", "run_times": ["rough r²SCAN relaxations of a search, in our DFT code, 3 runs (182 atoms): 1,199 to 1,820 s each on 8 vCPUs (AMD EPYC, AMD EPYC 9755).", "rough r²SCAN bands, with their saddles and descents, in our DFT code, 2 runs (182 atoms): 3,207 to 7,115 s each on 8 vCPUs (AMD EPYC, AMD EPYC 9755)."]}